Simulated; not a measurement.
{"series": "Ordered monolayers: R = octyl; bare rutile SnO₂(110); 3.11 molecules per nm²", "what_changes": "the head", "about": "These values are gathered from the members' own records, and the series may have further members that aren't given here. A pair of members is compared in the methods that have both. The methods disagree on it if two put it in opposite orders, each by more than any stated margin, and it's otherwise too close to tell if one is within that margin. Signs are counted likewise. A percentage is null where the mean size is within the margin. Agreement between methods doesn't show that they're right.", "quantities": [{"quantity": "the energy of the equation, per molecule, in eV", "methods_and_checks": ["Plane-wave PAW DFT in VASP 6.6.1, at 0 K with no vibrations. rev-vdW-DF2 relaxed the structures, and r²SCAN+rVV10, optB88-vdW and BEEF-vdW are single points on those. These calculations missed our marks against measured monolayers, as their changes of work function are off by 69 to 87%, mostly too negative, and their energies are unchecked. A second, harder search of 55 random layers found a packing over 0.1 eV lower for 3 of them, by up to 0.3 eV (16%). It moved their changes of work function, which depend strongly on the packing, by about 0.14 eV (12%) on average, and by up to 1.6 eV."], "members": [{"member": "R–COOH → RCOO* + H*", "rev-vdW-DF2": -2.89, "r²SCAN+rVV10": -3.2, "optB88-vdW": -3.25, "BEEF-vdW": -2.57}, {"member": "R–NH₂ → RNH₂*", "rev-vdW-DF2": -2.34, "r²SCAN+rVV10": -2.56, "optB88-vdW": -2.68, "BEEF-vdW": -1.81}, {"member": "R–OH → RO* + H*", "rev-vdW-DF2": -2.26, "r²SCAN+rVV10": -2.49, "optB88-vdW": -2.59, "BEEF-vdW": -1.74}, {"member": "R–PO(OH)₂ → RPO₃H* + H*", "note": "A proton has passed between the cell's heads, which hold 0 and 2 acidic H, so the equation gives only their average form.", "rev-vdW-DF2": -3.83, "r²SCAN+rVV10": -4.28, "optB88-vdW": -4.23, "BEEF-vdW": -3.22}, {"member": "R–SH → RS* + H*", "rev-vdW-DF2": -2.4, "r²SCAN+rVV10": -2.64, "optB88-vdW": -2.71, "BEEF-vdW": -1.9}, {"member": "R–SO₃H → RSO₃* + H*", "rev-vdW-DF2": -3.21, "r²SCAN+rVV10": -3.62, "optB88-vdW": -3.63, "BEEF-vdW": -2.78}], "agreement": {"margin": 0.1, "all methods": {"on_each_member's_sign": {"agree": 6, "disagree": 0}, "on_each_pair's_order": {"agree": 13, "disagree": 0, "too_close_to_tell": 2}}, "r²SCAN+rVV10 against rev-vdW-DF2": {"on_each_member's_sign": {"agree": 6, "disagree": 0}, "on_each_pair's_order": {"agree": 13, "disagree": 0, "too_close_to_tell": 2}, "mean_difference": -0.31, "mean_absolute_difference_as_percent_of_the_mean_size": 11.0, "mean_absolute_difference_in_changes_between_members_as_percent_of_their_mean_size": 16.1}, "optB88-vdW against rev-vdW-DF2": {"on_each_member's_sign": {"agree": 6, "disagree": 0}, "on_each_pair's_order": {"agree": 13, "disagree": 0, "too_close_to_tell": 2}, "mean_difference": -0.36, "mean_absolute_difference_as_percent_of_the_mean_size": 12.8, "mean_absolute_difference_in_changes_between_members_as_percent_of_their_mean_size": 7.1}, "BEEF-vdW against rev-vdW-DF2": {"on_each_member's_sign": {"agree": 6, "disagree": 0}, "on_each_pair's_order": {"agree": 13, "disagree": 0, "too_close_to_tell": 2}, "mean_difference": 0.485, "mean_absolute_difference_as_percent_of_the_mean_size": 17.2, "mean_absolute_difference_in_changes_between_members_as_percent_of_their_mean_size": 16.2}}}, {"quantity": "the change of work function, in eV", "methods_and_checks": ["Plane-wave PAW DFT in VASP 6.6.1, at 0 K with no vibrations. rev-vdW-DF2 relaxed the structures, and r²SCAN+rVV10, optB88-vdW and BEEF-vdW are single points on those. These calculations missed our marks against measured monolayers, as their changes of work function are off by 69 to 87%, mostly too negative, and their energies are unchecked. A second, harder search of 55 random layers found a packing over 0.1 eV lower for 3 of them, by up to 0.3 eV (16%). It moved their changes of work function, which depend strongly on the packing, by about 0.14 eV (12%) on average, and by up to 1.6 eV."], "members": [{"member": "R–COOH → RCOO* + H*", "rev-vdW-DF2": -1.77, "r²SCAN+rVV10": -1.82, "optB88-vdW": -1.77, "BEEF-vdW": -1.7}, {"member": "R–NH₂ → RNH₂*", "rev-vdW-DF2": -2.45, "r²SCAN+rVV10": -2.51, "optB88-vdW": -2.46, "BEEF-vdW": -2.45}, {"member": "R–OH → RO* + H*", "rev-vdW-DF2": -1.2, "r²SCAN+rVV10": -1.25, "optB88-vdW": -1.2, "BEEF-vdW": -1.15}, {"member": "R–PO(OH)₂ → RPO₃H* + H*", "note": "A proton has passed between the cell's heads, which hold 0 and 2 acidic H, so the equation gives only their average form.", "rev-vdW-DF2": -1.38, "r²SCAN+rVV10": -1.42, "optB88-vdW": -1.38, "BEEF-vdW": -1.31}, {"member": "R–SH → RS* + H*", "rev-vdW-DF2": -1.4, "r²SCAN+rVV10": -1.39, "optB88-vdW": -1.4, "BEEF-vdW": -1.33}, {"member": "R–SO₃H → RSO₃* + H*", "rev-vdW-DF2": -1.46, "r²SCAN+rVV10": -1.49, "optB88-vdW": -1.46, "BEEF-vdW": -1.38}], "agreement": {"margin": 0.3, "all methods": {"on_each_member's_sign": {"agree": 6, "disagree": 0}, "on_each_pair's_order": {"agree": 9, "disagree": 0, "too_close_to_tell": 6}}, "r²SCAN+rVV10 against rev-vdW-DF2": {"on_each_member's_sign": {"agree": 6, "disagree": 0}, "on_each_pair's_order": {"agree": 9, "disagree": 0, "too_close_to_tell": 6}, "mean_difference": -0.0367, "mean_absolute_difference_as_percent_of_the_mean_size": 2.5, "mean_absolute_difference_in_changes_between_members_as_percent_of_their_mean_size": 5.6}, "optB88-vdW against rev-vdW-DF2": {"on_each_member's_sign": {"agree": 6, "disagree": 0}, "on_each_pair's_order": {"agree": 9, "disagree": 0, "too_close_to_tell": 6}, "mean_difference": -0.00167, "mean_absolute_difference_as_percent_of_the_mean_size": 0.1, "mean_absolute_difference_in_changes_between_members_as_percent_of_their_mean_size": 0.7}, "BEEF-vdW against rev-vdW-DF2": {"on_each_member's_sign": {"agree": 6, "disagree": 0}, "on_each_pair's_order": {"agree": 9, "disagree": 0, "too_close_to_tell": 6}, "mean_difference": 0.0567, "mean_absolute_difference_as_percent_of_the_mean_size": 3.5, "mean_absolute_difference_in_changes_between_members_as_percent_of_their_mean_size": 6.1}}}]}